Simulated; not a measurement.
{"series": "Adsorption of the hydrogen halides on amorphous Al₂O₃ with 7.2 F per nm², beyond DFT", "what_changes": "the halogen", "about": "These values are gathered from the members' own records, and the series may have further members that aren't given here. A pair of members is compared in the methods that have both. The methods disagree on it if two put it in opposite orders, each by more than any stated margin, and it's otherwise too close to tell if one is within that margin. Signs are counted likewise. A percentage is null where the mean size is within the margin. Agreement between methods doesn't show that they're right.", "quantities": [{"quantity": "adsorption energy, in eV", "methods_and_checks": ["Plane-wave PAW DFT, with one adsorbate in a periodic slab's cell. A learned potential proposed the poses, r²SCAN+rVV10 relaxed the best, and the other functionals took its lowest structure, which they relaxed again on metals and left as it was elsewhere, so another form may be lower in them. Each value is for the lowest structure found in which the adsorbate stays whole, counted from the clean slab and the free adsorbate, and is negative for binding. A member that reacted in every start, or in effect in its lowest structure, is missing. Reactions weren't searched for and no barrier was calculated, so a member with no remark on a lower product may be only metastable too. Members can also differ in their cell, as each one's coverage shows, and unlike surfaces in their slab's thickness and in how fully they're ended. The methods beyond DFT are single points on r²SCAN+rVV10's structures. The RPA takes the whole slab and PBEsol's orbitals, and rSE adds renormalised single excitations. A CCSD(T)-corrected value is RPA+rSE's on the slab, or failing that r²SCAN+rVV10's, plus CCSD(T)'s difference from it on a capped cluster."], "members": [{"member": "HF", "note": "0.9 per nm²; F bonded to the surface's Al at 1.91 Å, hydrogen-bonded, with 1 Al–F bond of the slab opened; counted from a metastable form of the clean slab; the search also met a lower product of a reaction, at -1.89 eV in r²SCAN+rVV10; in r²SCAN+rVV10 its class is unchecked against measurements; in RPA+rSE its class is unchecked against measurements", "RPA+rSE": -0.91, "RPA": -0.8, "r²SCAN+rVV10": -1.0, "rev-vdW-DF2": -0.91, "RPBE-D3": -0.79, "HSE06-D3": -0.89, "ωB97M-V": -0.9}, {"member": "HCl", "note": "0.9 per nm²; Cl bonded to the surface's Al at 2.48 Å, hydrogen-bonded, with 1 Al–F bond of the slab opened; counted from a metastable form of the clean slab; in r²SCAN+rVV10 its class is unchecked against measurements; in RPA+rSE its class is unchecked against measurements", "RPA+rSE": -0.59, "RPA": -0.46, "r²SCAN+rVV10": -0.68, "rev-vdW-DF2": -0.62, "RPBE-D3": -0.59, "HSE06-D3": -0.66, "ωB97M-V": -0.59}], "agreement": {"margin": 0.05, "all methods": {"on_each_member's_sign": {"agree": 2, "disagree": 0}, "on_each_pair's_order": {"agree": 1, "disagree": 0}}, "RPA against RPA+rSE": {"on_each_member's_sign": {"agree": 2, "disagree": 0}, "on_each_pair's_order": {"agree": 1, "disagree": 0}, "mean_difference": 0.12, "mean_absolute_difference_as_percent_of_the_mean_size": 16.0, "mean_absolute_difference_in_changes_between_members_as_percent_of_their_mean_size": 6.2}, "r²SCAN+rVV10 against RPA+rSE": {"on_each_member's_sign": {"agree": 2, "disagree": 0}, "on_each_pair's_order": {"agree": 1, "disagree": 0}, "mean_difference": -0.09, "mean_absolute_difference_as_percent_of_the_mean_size": 12.0, "mean_absolute_difference_in_changes_between_members_as_percent_of_their_mean_size": 0.0}, "rev-vdW-DF2 against RPA+rSE": {"on_each_member's_sign": {"agree": 2, "disagree": 0}, "on_each_pair's_order": {"agree": 1, "disagree": 0}, "mean_difference": -0.015, "mean_absolute_difference_as_percent_of_the_mean_size": 2.0, "mean_absolute_difference_in_changes_between_members_as_percent_of_their_mean_size": 9.4}, "RPBE-D3 against RPA+rSE": {"on_each_member's_sign": {"agree": 2, "disagree": 0}, "on_each_pair's_order": {"agree": 1, "disagree": 0}, "mean_difference": 0.06, "mean_absolute_difference_as_percent_of_the_mean_size": 8.0, "mean_absolute_difference_in_changes_between_members_as_percent_of_their_mean_size": 37.5}, "HSE06-D3 against RPA+rSE": {"on_each_member's_sign": {"agree": 2, "disagree": 0}, "on_each_pair's_order": {"agree": 1, "disagree": 0}, "mean_difference": -0.025, "mean_absolute_difference_as_percent_of_the_mean_size": 6.0, "mean_absolute_difference_in_changes_between_members_as_percent_of_their_mean_size": 28.1}, "ωB97M-V against RPA+rSE": {"on_each_member's_sign": {"agree": 2, "disagree": 0}, "on_each_pair's_order": {"agree": 1, "disagree": 0}, "mean_difference": 0.005, "mean_absolute_difference_as_percent_of_the_mean_size": 0.7, "mean_absolute_difference_in_changes_between_members_as_percent_of_their_mean_size": 3.1}}}]}